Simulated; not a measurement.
{"title": "C dissolved in Nb, between its sites and at its vacancies", "series": ["C in elemental metals, at vacancies", "C in elemental metals, between the sites", "Light impurities in Nb, at vacancies", "Light impurities in Nb, between the sites"], "method": "Plane-wave PAW DFT in VASP 6.6.1, in a neutral periodic cell of the ideal crystal, of fixed size, with no spin–orbit coupling. The supercells have no spin, though PBEsol tested the guest's main structures for a moment. The learned potentials PET-OMat-S 1.0 and PET-MAD-S 1.6 proposed structures and shaped the optimiser's steps, and give none of the values. r²SCAN relaxed them with quicker settings: a coarse 2×2×2 k-mesh, a smearing of 0.2 eV, a cutoff of 400 eV, and softer PAW datasets, some with fewer semicore shells. Those also gave the guest's force constants, by central differences with the host held still. Its final energies are single points at 500 eV, with the recommended or harder datasets, on a 4×4×4 mesh in the coarse mesh's density (Harris's energy), extrapolated from a smearing of 0.1 eV to none. For those each structure was given any symmetry that it had within 0.1 Å, and stretched to those datasets' lattice, which was relaxed at 800 eV. r²SCAN+rVV10, PBEsol and RPBE gave single points at those structures on the coarse mesh, stretched to each one's own lattice (for r²SCAN+rVV10 only to first order, by the pressure), and take r²SCAN's correction for the mesh and its force constants. Each relaxed its own gases and elements.", "search": "Each potential relaxed the guest from starts all over the crystal and within 2.8 Å of each vacancy, and shook the lowest forms. r²SCAN screened the unlike low ones by single points, and relaxed the likeliest. A lower form can be missed, and the guest meets no other defect or guest. Twenty random cases were searched again, harder and from another seed but with the same potentials. They gave no lower interstitial, and one trap that was 0.04 eV lower. ", "definitions": "A solution energy is that of putting one guest atom in the crystal, in the lowest form found, and is positive where that costs energy. It's static unless it has the zero-point energies, of the guest and the gas alone. At a vacancy the guest may take the empty site or lie beside it, and the removed atom joins the host. A binding energy is that gained when an interstitial guest meets a vacancy that is already there. A solubility is the guests per host atom in equilibrium with 1 bar of each named gas, for an ideal gas and guests that don't meet. Above about −2 it only says how far the guest's activity must fall for the solution to be dilute, and any compound that the guest forms with the host would cap it. Values at a temperature count the guest's own harmonic vibrations and its equivalent places, but not the host's vibrations, expansion, melting or changes of phase, which can be worth a decade or two. A relaxation volume is the defect's swelling of the crystal at a fixed shape: the rise in the cell's pressure times its volume, over the bulk modulus for an even scaling of the perfect crystal. A free crystal's can differ much where the crystal is anisotropic or its atoms shift under pressure, and a small one even in sign. The strain energy is roughly what the even swelling would release, and hasn't been taken off.", "known_errors": "The main method was set against measurements of B, C, N or O in metals, few of which are the metals of chips: 4 heats of solution were off by 35% on average (0.32 eV, at worst 0.76, and 1 too high), and their changes between hosts by 29%, with the right sign in 3 of the 3 large ones; 3 heats of solution under −2 eV were off by 3% on average (0.18 eV, at worst 0.25, and 2 too high), and their changes between hosts by 15%, with the right sign in 2 of the 2 large ones; 3 solubilities were off by 1.6 decades on average (at worst 1.6, and 1 too high). That missed our marks for the heats of solution. Any other quantity here is unchecked. In tests, a still finer mesh moved solution and binding energies by up to 0.07 eV (6%) in eight cases, harder datasets at 600 eV by up to 0.04 eV (1%) in six, and a self-consistent density moved five solution energies by up to 0.03 eV (1%). Seventeen metals' vacancies were within 3% of a second program's. The fine mesh's own correction can be 0.6 eV (20 to 60%), so the other methods, which borrow it, aren't wholly independent. The cell's size wasn't tested. Relaxation volumes come from the coarse mesh, and were up to 12% off for five interstitials, and probably about 20% for copper's vacancy, though one doubtful test gave 50%.", "host": {"name": "Nb", "structure": "body-centred cubic", "space_group": "Im-3m (229)", "r²SCAN lattice constants, Å": [3.302, 3.302, 3.302], "r²SCAN bulk modulus, under a uniform stretch with no relaxation, GPa": 174, "supercell": "108 sites, about 14 Å or more from their images"}, "forms": {"as an interstitial": {"solution energy, eV": {"from diamond": {"static": {"r²SCAN": -1.09, "r²SCAN+rVV10": -1.06, "PBEsol": -0.83, "RPBE": -0.92}}, "from CH₄, leaving H₂": {"static": {"r²SCAN": 0.26, "r²SCAN+rVV10": 0.16, "PBEsol": 0.46, "RPBE": 0.53}, "with zero-point energies": {"r²SCAN": -0.3, "r²SCAN+rVV10": -0.4, "PBEsol": -0.08, "RPBE": -0.01}}}, "agreement": "r²SCAN, r²SCAN+rVV10, PBEsol and RPBE put the static solution energy from diamond from -1.09 to -0.83 eV, a spread of 24% of r²SCAN's value.", "log₁₀ of the solubility in this form": {"under CH₄ and H₂": {"100 °C": {"r²SCAN": 7.6, "r²SCAN+rVV10": 8.9, "PBEsol": 4.7, "RPBE": 3.7}, "400 °C": {"r²SCAN": 6.7, "r²SCAN+rVV10": 7.5, "PBEsol": 5.1, "RPBE": 4.6}, "800 °C": {"r²SCAN": 6.6, "r²SCAN+rVV10": 7.1, "PBEsol": 5.6, "RPBE": 5.2}}}, "r²SCAN's lowest form": {"form": "The guest lies 1.66 Å from the nearest site, which is one of Nb.", "guest's nearest atoms' distances, Å": {"Nb": [2.09, 2.09, 2.24, 2.24, 2.24, 2.24]}, "guest's Bader charge, e": -1.82, "guest's Bader volume, Å³": 10.7, "quanta of the guest's vibrations, meV": [63, 63, 91], "relaxation volume, Å³": 8.9, "strain energy of the fixed cell, eV": 0.02, "atoms around the guest (x y z from it, Å)": "Nb 0.00 0.00 -2.09; Nb 0.00 0.00 2.09; Nb 1.58 -1.58 0.00; Nb -1.58 1.58 0.00; Nb 1.58 1.58 0.00; Nb -1.58 -1.58 0.00; Nb 0.00 -3.31 1.69; Nb -3.31 0.00 1.69"}}, "at a vacancy": {"lone vacancy's formation energy, eV": {"r²SCAN": 2.85, "r²SCAN+rVV10": 2.96, "PBEsol": 2.91, "RPBE": 2.66}, "solution energy, with the making of the vacancy, eV": {"from diamond": {"static": {"r²SCAN": 1.36, "r²SCAN+rVV10": 1.48, "PBEsol": 1.67, "RPBE": 1.38}}, "from CH₄, leaving H₂": {"static": {"r²SCAN": 2.71, "r²SCAN+rVV10": 2.7, "PBEsol": 2.96, "RPBE": 2.83}, "with zero-point energies": {"r²SCAN": 2.15, "r²SCAN+rVV10": 2.14, "PBEsol": 2.42, "RPBE": 2.29}}}, "binding energy, eV": {"static": {"r²SCAN": 0.4, "r²SCAN+rVV10": 0.42, "PBEsol": 0.41, "RPBE": 0.36}, "with zero-point energies": {"r²SCAN": 0.4, "r²SCAN+rVV10": 0.42, "PBEsol": 0.41, "RPBE": 0.37}}, "agreement": "r²SCAN, r²SCAN+rVV10, PBEsol and RPBE put the static binding energy from 0.36 to 0.42 eV, a spread of 15% of r²SCAN's value.", "log₁₀ of the vacancies per host atom that would trap half of the guests": {"100 °C": {"r²SCAN": -6.3, "r²SCAN+rVV10": -6.6, "PBEsol": -6.4, "RPBE": -5.8}, "400 °C": {"r²SCAN": -3.9, "r²SCAN+rVV10": -4.0, "PBEsol": -4.0, "RPBE": -3.6}, "800 °C": {"r²SCAN": -2.8, "r²SCAN+rVV10": -2.9, "PBEsol": -2.8, "RPBE": -2.6}}, "log₁₀ of the solubility in this form, with vacancies in equilibrium": {"under CH₄ and H₂": {"100 °C": {"r²SCAN": -24.6, "r²SCAN+rVV10": -24.5, "PBEsol": -28.2, "RPBE": -26.4}, "400 °C": {"r²SCAN": -10.7, "r²SCAN+rVV10": -10.6, "PBEsol": -12.7, "RPBE": -11.7}, "800 °C": {"r²SCAN": -4.0, "r²SCAN+rVV10": -4.0, "PBEsol": -5.3, "RPBE": -4.6}}}, "in r²SCAN": {"form": "The guest lies 1.55 Å from the nearest site, which is one of Nb. Site with no atom of its own within 0.7 Å: Nb (3.9 Å from the guest).", "guest's nearest atoms' distances, Å": {"Nb": [2.1, 2.13, 2.21, 2.25, 2.25, 2.25]}, "guest's Bader charge, e": -1.81, "guest's Bader volume, Å³": 10.8, "quanta of the guest's vibrations, meV": [63, 66, 85], "relaxation volume, Å³": -0.8, "strain energy of the fixed cell, eV": 0.0, "atoms around the guest (x y z from it, Å)": "Nb -0.21 -2.08 -0.21; Nb 0.02 2.13 0.02; Nb 1.56 0.05 1.56; Nb 1.59 0.09 -1.59; Nb -1.59 0.09 1.59; Nb -1.58 0.24 -1.58; Nb -0.01 -1.59 -3.27; Nb -3.27 -1.59 -0.01"}}}, "run_times": ["a perfect crystal, relaxed in r²SCAN in VASP, 4 runs (1 to 2 atoms): 56 to 108 s each on 32 vCPUs (AMD EPYC).", "a perfect crystal, relaxed in PBEsol in VASP, 3 runs (1 to 2 atoms): 35 to 49 s each on 32 vCPUs (AMD EPYC, Intel Xeon).", "a perfect crystal, relaxed in RPBE in VASP, 3 runs (1 to 2 atoms): 35 to 53 s each on 32 vCPUs (AMD EPYC, Intel Xeon).", "a perfect crystal, relaxed in r²SCAN+rVV10 in VASP, 3 runs (1 to 2 atoms): 68 to 102 s each on 32 vCPUs (AMD EPYC).", "a reference gas, relaxed in r²SCAN in VASP, with its vibrations, 2 runs (2 to 5 atoms): 197 to 443 s each on 16 vCPUs (AMD EPYC).", "a reference gas, relaxed in PBEsol in VASP, with its vibrations, 2 runs (2 to 5 atoms): 195 to 223 s each on 16 vCPUs (AMD EPYC).", "a reference gas, relaxed in RPBE in VASP, with its vibrations, 2 runs (2 to 5 atoms): 90 to 269 s each on 16 vCPUs (AMD EPYC, Intel Xeon).", "a reference gas, relaxed in r²SCAN+rVV10 in VASP, with its vibrations, 2 runs (2 to 5 atoms): 550 to 2,214 s each on 16 vCPUs (AMD EPYC).", "single points in r²SCAN and r²SCAN+rVV10 in VASP, with Bader charges by critic2, and r²SCAN's levels on the fine mesh, 5 runs (107 to 109 atoms): 7,871 to 14,234 s each on 32 vCPUs (AMD EPYC).", "a PBEsol single point in VASP, on the coarse mesh, 5 runs (107 to 109 atoms): 1,977 to 3,232 s each on 16 vCPUs (AMD EPYC, Intel Xeon).", "a RPBE single point in VASP, on the coarse mesh, 5 runs (107 to 109 atoms): 1,956 to 2,951 s each on 16 vCPUs (AMD EPYC, Intel Xeon).", "a search for forms and paths with the learned potential PET-OMat-S 1.0, which only proposes structures (109 atoms): 423 s on 8 vCPUs (AMD EPYC).", "a search for forms and paths with the learned potential PET-MAD-S 1.6, which only proposes structures (109 atoms): 331 s on 8 vCPUs (AMD EPYC).", "the choice of the next runs, with any further paths from the learned potential PET-OMat-S 1.0, 3 runs: 2 to 3 s each on 4 vCPUs (AMD EPYC, Intel Xeon).", "a r²SCAN single point in VASP, to screen a proposed structure, 8 runs (108 to 109 atoms): 2,121 to 7,456 s each on 16 vCPUs (AMD EPYC, Intel Xeon).", "a r²SCAN relaxation in VASP, with the guest's force constants, 2 runs (108 to 109 atoms): 4,749 to 7,947 s each on 32 vCPUs (AMD EPYC, Intel Xeon).", "a r²SCAN search for a saddle in VASP, with the guest's force constants and a descent to its ends (109 atoms): 10,635 s on 32 vCPUs (AMD EPYC).", "PBEsol single points in VASP, with and without spin, 3 runs (108 to 109 atoms): 3,406 to 7,106 s each on 16 vCPUs (AMD EPYC, Intel Xeon).", "a search for single sites' forms with the learned potential PET-MAD-S 1.6, which only proposes structures (107 atoms): 222 s on 4 vCPUs (AMD EPYC).", "a search for single sites' forms with the learned potential PET-OMat-S 1.0, which only proposes structures (107 atoms): 150 s on 4 vCPUs (AMD EPYC).", "a r²SCAN relaxation in VASP (107 atoms): 2,747 s on 32 vCPUs (Intel Xeon).", "a search for the guest's forms at a vacancy with the learned potential PET-OMat-S 1.0, which only proposes structures (108 atoms): 96 s on 8 vCPUs (Intel Xeon).", "a search for the guest's forms at a vacancy with the learned potential PET-MAD-S 1.6, which only proposes structures (108 atoms): 140 s on 8 vCPUs (Intel Xeon)."]}